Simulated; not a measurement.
{"series": "Pairs of Ti on a site of Si with a defect on a site of Si in β-Si3N4, at the charge +1", "what_changes": "the partner", "about": "These values are gathered from the members' own records, and the series may have further members that aren't given here. A pair of members is compared in the methods that have both. The methods disagree on it if two put it in opposite orders, each by more than any stated margin, and it's otherwise too close to tell if one is within that margin. Signs are counted likewise. A percentage is null where the mean size is within the margin. Agreement between methods doesn't show that they're right.", "quantities": [{"quantity": "the relaxation volume with the Fermi level tied to the conduction band's edge, in Å³", "methods_and_checks": ["Plane-wave PAW DFT, from supercells' stresses, with each method on its own lattice. Against measurements, and as a share of their mean size, HSE06 missed the volumes of 12 dopants in Si, Ge, GaAs and diamond by 20% on average, the pressure shifts of 16 levels in Si, Ge, GaAs and InP by 19%, and the traceless dipoles of 6 defects in Si and diamond by 26%, with every clear sign right. Most of those levels' shifts are largely the band's own. No other host was checked, and so no oxide or nitride."], "members": [{"member": "C on a site of Si", "HSE06": 4.2, "DD-r²SCAN": 4.3, "r²SCAN": 4.5}, {"member": "P on a site of Si", "HSE06": 5.8, "DD-r²SCAN": 5.9, "r²SCAN": 6.1}], "agreement": {"margin": 0.7, "all methods": {"on_each_member's_sign": {"agree": 2, "disagree": 0}, "on_each_pair's_order": {"agree": 1, "disagree": 0}}, "DD-r²SCAN against HSE06": {"on_each_member's_sign": {"agree": 2, "disagree": 0}, "on_each_pair's_order": {"agree": 1, "disagree": 0}, "mean_difference": 0.1, "mean_absolute_difference_as_percent_of_the_mean_size": 2.0, "mean_absolute_difference_in_changes_between_members_as_percent_of_their_mean_size": 0.0}, "r²SCAN against HSE06": {"on_each_member's_sign": {"agree": 2, "disagree": 0}, "on_each_pair's_order": {"agree": 1, "disagree": 0}, "mean_difference": 0.3, "mean_absolute_difference_as_percent_of_the_mean_size": 6.0, "mean_absolute_difference_in_changes_between_members_as_percent_of_their_mean_size": 0.0}}}]}